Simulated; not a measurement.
{"property": "nucleation of a metal on a surface: a small cluster, flat against heaped", "metal": "In", "atoms": 6, "substrate": "bare Ge(100), with buckled dimers (p(2×2))", "series": ["In clusters on bare Ge(100), with buckled dimers (p(2×2)), by the number of atoms", "Clusters of 6 atoms on bare Ge(100), with buckled dimers (p(2×2)), by the metal", "Clusters of 6 In atoms, by the substrate"], "slab": "The slab was cut from the bulk crystal, with 7 atomic layers and an H-capped back. The lowest 2 layers and their H are held. Its cell has 72 atoms. The p(2×2) buckling stands in for the real face's closely related c(4×2).", "method": "Plane-wave PAW DFT, with a dipole correction, a 2×2 k-mesh shifted off Γ and 0.03 eV of Gaussian smearing, from which the energies are extrapolated to none. r²SCAN+rVV10 (cutoff 510 eV) chose the structures. PBEsol (510 eV) and rev-vdW-DF2 (510 eV) relaxed those again wherever they give a value, with no wider search. All are on r²SCAN+rVV10's lattice. HSE06+D3(BJ) (510 eV) gives single points on r²SCAN+rVV10's structures. In the DFT code each final energy had a search for lower electronic states with collinear spins, which doesn't try every magnetic order. There is no spin–orbit, zero-point or thermal term, and no vibrations were calculated. The free atom is in each method's lowest state, which needn't be the real atom's.", "search": "The learned potentials PET-MAD-S v1.6.0 and PET-OMat-S v1.0.0 (with D3) and a third one relaxed 490 random, grown and altered starts, and any that split or came within 4.3 Å of its periodic image was dropped. r²SCAN+rVV10 at 450 eV on a 1×1 k-mesh shifted off Γ began to relax 20 of their low structures, and went on with 6, of which 2 had the full settings. A potential also chose some of the relaxations' steps, but every structure here ends on DFT's own forces (at most 0.06 eV/Å, or 0.08 in the other relaxed methods). In rev-vdW-DF2 the lone adatom is a lower one, at another site or spin than the one that is printed, from a separate search for its diffusion in the same cell. The clusters had no such search, so that is left out of the agreement on the binding's sign.", "definitions": "A cluster is heaped if an atom sits on top of others, or stands over 1.2 Å above one and clearly further from the slab, so an upright one counts. Any other is called flat, and can be tilted, puckered or even three-dimensional. Either may be a saddle. One under which a bond of the slab has parted counts apart, as reacted. Reactions, alloying and defects weren't searched for. But for their difference, the energies are of the lower of flat and heaped, and a positive binding is a gain.", "known_errors": "This method missed our own marks against measurements. In r²SCAN+rVV10, dimers' binding on metals had a median error of 47% (0.09 eV; always guessing the measured median gives 34%), too strong in 6 of 14, with the right sign in 10 of 11 changes over 0.1 eV. Lone atoms' binding, nearly all on metals, had a median error of 26% (0.53 eV; always guessing the measured median gives 15%), too strong in 21 of 26, with the right sign in 48 of 62 changes over 0.1 eV. Whether the flat cluster of six is the lower gave the observed wetting in 50 of 59 pairs, and wrongly said 'wets' in 9 and 'does not wet' in 0, while guessing that metals alone are wetted gets 50. No nitride, silica or passivated face was among these. A search of twice the effort from another seed, on 25 random pairs of this sort, ended over 0.1 eV lower for 8 of 129 structures and as much higher for 1 (by at most 1.2 eV, or 11% of that one's binding against free atoms). It found 6 forms that the first hadn't, and missed 3. With a denser mesh (and a metal one layer thicker) or a wider sheet, the binding per atom of 12 clusters of four against free atoms moved by at most 0.09 eV (2%). Heaped less flat moved by at most 0.11 eV (10% of its mean size), but for one case whose new search missed the lowest heap, by 2.0 eV.", "note": "Its flat form's atoms differ in height by 1.3 Å, so that form isn't a level layer.", "energies_eV": {"heaped less flat, for the whole cluster (positive if flat is lower)": {"r²SCAN+rVV10": 0.68, "PBEsol": 0.7, "rev-vdW-DF2": 0.67, "HSE06+D3(BJ)": 0.74}, "binding per atom, against lone adatoms": {"r²SCAN+rVV10": 0.35, "PBEsol": 0.27, "rev-vdW-DF2": 0.13, "HSE06+D3(BJ)": 0.43}, "binding of the last atom, against a lone adatom": {"r²SCAN+rVV10": 0.31, "PBEsol": 0.18, "rev-vdW-DF2": 0.15}, "binding per atom, against free atoms": {"r²SCAN+rVV10": 2.88, "PBEsol": 2.85, "rev-vdW-DF2": 2.57, "HSE06+D3(BJ)": 2.86}, "binding against two clusters, of 4 and 2 atoms": {"r²SCAN+rVV10": 0.03, "PBEsol": 0.03, "rev-vdW-DF2": 0.13, "HSE06+D3(BJ)": 0.46}, "binding against two clusters, of 3 and 3 atoms": {"r²SCAN+rVV10": -0.01, "PBEsol": 0.22, "rev-vdW-DF2": 0.35}}, "agreement_on_the_sign": {"heaped less flat, for the whole cluster (positive if flat is lower)": "all 4 methods agree", "binding per atom, against lone adatoms": "all 3 methods agree"}, "structures_in_r²SCAN+rVV10": {"surface_cell_ang": [[11.31, 0.0], [0.0, 11.31]], "flat": {"shape": "three-dimensional", "raised_atoms": 0, "distances_between_neighbours_ang": [2.94, 2.94, 3.21, 3.21, 3.21, 3.21], "each_atom's_nearest_in_the_slab_ang": ["Ge 3.02, Ge 3.02", "Ge 2.82, Ge 2.82, Ge 3.12", "Ge 2.73, Ge 2.73, Ge 3.05", "Ge 2.82, Ge 2.82, Ge 3.12", "Ge 3.03, Ge 3.03", "Ge 2.73, Ge 2.73, Ge 3.05"], "heights_over_the_clean_slab's_highest_atom_but_H_ang": [2.38, 1.34, 1.09, 1.34, 2.38, 1.09], "largest_move_of_a_slab_atom_but_H_ang": 0.66, "bader_charge_e": 1.58, "atoms'_Hirshfeld_moments_muB": [0.0, 0.0, 0.0, 0.0, 0.0, 0.0], "moment_of_the_cell_muB": 0.0, "highest_filled_and_lowest_empty_level_on_the_mesh_from_the_vacuum_eV": [-4.5, -3.85], "binding_within_the_cluster_lifted_off_and_frozen_eV": 7.24, "binding_of_that_frozen_cluster_to_the_slab_eV": 10.03, "distance_to_its_periodic_image_ang": 5.6, "atoms_from_its_middle_ang": ["In -1.41 -1.41 0.77", "In -1.62 1.62 -0.26", "In -3.70 3.69 -0.51", "In 1.62 -1.62 -0.26", "In 1.41 1.41 0.78", "In 3.70 -3.69 -0.51"], "nearest_slab_atoms_ang": ["Ge -6.06 3.43 -1.84", "Ge 6.06 -3.43 -1.84", "Ge 3.43 -6.06 -1.84", "Ge -3.43 6.06 -1.84", "Ge -2.28 -0.51 -1.98", "Ge -0.51 -2.28 -1.98", "Ge 2.28 0.52 -1.98", "Ge 0.52 2.29 -1.98", "Ge -4.35 4.35 -3.42", "Ge 4.35 -4.35 -3.42", "Ge -1.34 1.34 -3.36", "Ge 1.34 -1.34 -3.36"]}, "heaped": {"shape": "three-dimensional", "raised_atoms": 1, "distances_between_neighbours_ang": [2.86, 2.87, 2.93, 2.99, 3.06, 3.21], "each_atom's_nearest_in_the_slab_ang": ["Ge 2.72, Ge 2.72, Ge 3.06", "Ge 2.71, Ge 3.04", "Ge 3.60", "Ge 2.76, Ge 2.81", "Ge 2.70, Ge 2.70, Ge 3.05", "Ge 2.82"], "heights_over_the_clean_slab's_highest_atom_but_H_ang": [1.14, 1.46, 2.7, 1.28, 1.15, 2.38], "largest_move_of_a_slab_atom_but_H_ang": 0.65, "bader_charge_e": 1.55, "atoms'_Hirshfeld_moments_muB": [0.0, 0.0, 0.0, 0.0, 0.0, 0.0], "moment_of_the_cell_muB": 0.0, "highest_filled_and_lowest_empty_level_on_the_mesh_from_the_vacuum_eV": [-4.04, -3.63], "binding_within_the_cluster_lifted_off_and_frozen_eV": 7.17, "binding_of_that_frozen_cluster_to_the_slab_eV": 9.42, "distance_to_its_periodic_image_ang": 5.1, "atoms_from_its_middle_ang": ["In 3.37 -3.95 -0.54", "In 1.14 -2.07 -0.22", "In -0.48 0.10 1.02", "In -2.36 1.73 -0.41", "In -4.37 3.78 -0.53", "In 2.70 0.40 0.69"], "nearest_slab_atoms_ang": ["Ge -3.89 5.99 -2.02", "Ge -6.58 3.29 -2.01", "Ge -0.91 -2.41 -1.96", "Ge 5.62 -3.51 -2.01", "Ge 2.95 -6.20 -2.01", "Ge -2.68 -0.53 -1.97", "Ge -0.04 2.13 -1.93", "Ge 1.83 0.31 -1.99", "Ge -4.79 4.20 -3.52", "Ge 3.86 -4.44 -3.53", "Ge -1.74 1.21 -3.50", "Ge 0.83 -1.45 -3.46"]}}, "states_in_HSE06+D3(BJ)": {"flat": {"moment_of_the_cell_muB": 0.0, "highest_filled_and_lowest_empty_level_on_the_mesh_from_the_vacuum_eV": [-4.51, -3.64]}, "heaped": {"moment_of_the_cell_muB": 0.0, "highest_filled_and_lowest_empty_level_on_the_mesh_from_the_vacuum_eV": [-4.03, -3.43]}, "clean slab": {"band_edges_from_the_vacuum_on_a_2x2_mesh_through_Gamma_eV": [-5.05, -4.41]}, "D3's_part_of_heaped_less_flat_which_can_jump_with_coordination_eV": 0.04}, "lone_adatom": {"binding_against_the_free_atom_eV": {"r²SCAN+rVV10": 2.53, "PBEsol": 2.58, "rev-vdW-DF2": 2.44, "HSE06+D3(BJ)": 2.43}, "in_r²SCAN+rVV10": {"each_atom's_nearest_in_the_slab_ang": ["Ge 2.74, Ge 2.77, Ge 3.12"], "heights_over_the_clean_slab's_highest_atom_but_H_ang": [1.28], "largest_move_of_a_slab_atom_but_H_ang": 0.48, "bader_charge_e": 0.43, "atoms'_Hirshfeld_moments_muB": [0.0], "moment_of_the_cell_muB": 1.0, "highest_filled_and_lowest_empty_level_on_the_mesh_from_the_vacuum_eV": [-4.59, -4.15]}}, "free_atom's_unpaired_electrons": {"r²SCAN+rVV10": 1.0, "PBEsol": 1.0, "rev-vdW-DF2": 1.0, "HSE06+D3(BJ)": 1.0}, "clean_slab_in_r²SCAN+rVV10": {"band_edges_from_the_vacuum_on_a_2x2_mesh_through_Gamma_eV": [-4.95, -4.65]}, "other_runs": "Those of the lone adatom, the clean slab and the other references are in this pair's record of two atoms, and each smaller cluster's in its own.", "run_times": ["relaxations with a learned potential, and not DFT, 5 runs (78 atoms): 1 to 24 s each on one shared H100.", "search for a cluster's structures on the learned potential PET-MAD-S v1.6.0 (78 atoms): 461 s on 8 vCPUs (AMD EPYC).", "search for a cluster's structures on the learned potential PET-OMat-S v1.0.0 (78 atoms): 438 s on 8 vCPUs (AMD EPYC).", "r²SCAN+rVV10 points of a first look at a cluster, in the DFT code, 8 runs (78 atoms): 11 to 17 s each on one H100.", "r²SCAN+rVV10 points of a first look at a cluster (first steps chosen on PET-MAD-S v1.6.0, corrected to them), in the DFT code, 6 runs (78 atoms): 18 to 29 s each on one H100.", "r²SCAN+rVV10 points of a first look at a cluster (first steps chosen on PET-OMat-S v1.0.0, corrected to them), in the DFT code, 6 runs (78 atoms): 17 to 27 s each on one H100.", "r²SCAN+rVV10 points that relax a cluster (first steps chosen on PET-OMat-S v1.0.0, corrected to them), in the DFT code, 2 runs (78 atoms): 19 to 35 s each on one H100.", "r²SCAN+rVV10 points that relax a cluster, in the DFT code, 2 runs (78 atoms): 8 to 10 s each on one H100.", "r²SCAN+rVV10 points that relax a cluster (first steps chosen on PET-MAD-S v1.6.0, corrected to them), in the DFT code, 2 runs (78 atoms): 14 to 15 s each on one H100.", "r²SCAN+rVV10 points that relax a cluster, with the search for lower states (first steps chosen on PET-OMat-S v1.0.0, corrected to them), in the DFT code (78 atoms): 26 s on one H100.", "r²SCAN+rVV10 points that relax a cluster, with the search for lower states, in the DFT code (78 atoms): 20 s on one H100.", "PBEsol points that relax a cluster, with the search for lower states (first steps chosen on PET-OMat-S v1.0.0, corrected to them), in the DFT code (78 atoms): 25 s on one H100.", "rev-vdW-DF2 points that relax a cluster, with the search for lower states (first steps chosen on PET-OMat-S v1.0.0, corrected to them), in the DFT code (78 atoms): 23 s on one H100.", "HSE06+D3(BJ) single point of a cluster on its slab, with the search for lower states, in the DFT code, 2 runs (78 atoms): 48 to 52 s each on one H100.", "r²SCAN+rVV10 single points of a cluster lifted off its slab, with the search for lower states, in the DFT code, 2 runs (6 atoms): 16 to 18 s each on one H100.", "PBEsol points that relax a cluster, with the search for lower states, in the DFT code (78 atoms): 22 s on one H100.", "rev-vdW-DF2 points that relax a cluster, with the search for lower states, in the DFT code (78 atoms): 18 s on one H100."]}